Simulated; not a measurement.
{"material": "Ia-3 Lu₂O₃(100) on P2₁/c La₂SiO₅(100)", "family": "junctions of semiconductors and insulators", "design": {"substrate": "La2SiO5", "film": "Lu2O3", "fit": 1}, "method": "One abrupt interface between two stoichiometric slabs in vacuum, at 0 K, with the film strained to the substrate. Indices are on the axes of each space group's standard setting. Each crystal was relaxed beforehand in r²SCAN+rVV10 in VASP. The learned potential PET-MAD ranked its faces and endings, and with D3 chose the arrangement, and but for magnetic metals and some other magnets set the film's thinning and inner displacements and each slab's far face, which DFT holds as they are. r²SCAN+rVV10 in our DFT code (PAW, 480 eV, dipole correction) relaxed up to 6 Å on each side of the interface, and the same atoms of each slab alone, for up to three pairs of endings. The values are those of the pair with the highest work of separation less the cost of its two cuts, which is the potential's less what the bare slabs gain in DFT. Band edges are those of the unstrained bulk crystals in HSE06, plus any spin–orbit shift from r²SCAN in VASP, lined up by the atoms' potentials in each slab's middle, and followed to the interface along any field there.", "check_against_measurements": {"summary": "The valence offsets were compared with published measurements on 103 pairs, whatever face was measured, and the conduction offsets on 40, many of them derived from measured gaps. They were 0.91 and 0.93 eV off (root mean square). Half of the valence offsets were within 0.38 eV, but 19 missed by over 1 eV, and the worst by 3.9 eV. Sorted afterwards, those with a face that is said to be made neutral by a partly filled plane, or with a warning of a field, did no better than predicting no change, and those with a gap of over 6 eV were about 1.2 eV off. The work and the dipole are unchecked. About a fifth of the library was added after this comparison: most of its magnets, ordered alloys and semimetals, every crystal of over 24 atoms, and those with Pr, Nd or a noble gas.", "properties": {"valence offset": {"bar": "missed, with a mean error in a change of 0.92 eV, against a bar of 0.35 and 1.76 for predicting no change", "least_change_taken_as_resolved": "0.95 eV"}, "conduction offset": {"bar": "missed, with a mean error in a change of 0.70 eV, against a bar of 0.35 and 1.42 for predicting no change", "least_change_taken_as_resolved": "0.95 eV"}}}, "warnings": ["The 4f electrons of Lu are held in the core, as for a trivalent atom, by pslibrary's PAW files with an added f projector that was set by agreement with VASP.", "Only those faces of La₂SiO₅ that have small cells were tried, so it may have one of lower energy.", "Only those faces of Lu₂O₃ that have small cells were tried, so it may have one of lower energy.", "Nothing tests how far the two crystals would react in time, or whether this interface could be grown. Other faces, endings or oxygen contents can give very different values."], "caution": "Some of these results are doubtful; see the notes after them.", "substrate": {"formula": "La2SiO5", "space_group": "P2_1/c", "face": "(100)", "cells_in_the_ending": 1, "outer_planes_before_relaxing": "La₂O₂, O₂ at 0.4 Å, Si₂O₂ at 1.0 Å, O₄ at 2.6 Å", "on_the_relaxed_bare_face": "each element's outermost atom lies at a depth of 0.0 Å for O, 0.1 Å for La and 0.6 Å for Si", "hse06_gap_eV": 6.24, "r2scan_rvv10_gap_without_spin_orbit_coupling_eV": 5.07, "spin_orbit_coupling_included": true, "bare_ionisation_energy_eV": 6.05, "bare_electron_affinity_eV": -0.2}, "film": {"formula": "Lu2O3", "space_group": "Ia-3", "face": "(100)", "cells_in_the_ending": 1, "outer_planes_before_relaxing": "O₂, Lu₂ at 1.2 Å, Lu₂ at 1.6 Å, O₆ at 2.4 Å (the cut goes through a plane of O₈, and leaves it partly filled, with O₂)", "on_the_relaxed_bare_face": "each element's outermost atom lies at a depth of 0.0 Å for O and 1.2 Å for Lu", "note": "The lattice lengths are the unstrained crystal's, and the bare levels the strained film's.", "hse06_gap_eV": 5.72, "r2scan_rvv10_gap_without_spin_orbit_coupling_eV": 4.64, "spin_orbit_coupling_included": true, "bare_ionisation_energy_eV": 7.94, "bare_electron_affinity_eV": 2.23}, "fit": "1 cell of Lu₂O₃(100) on 2 of La₂SiO₅(100), with [010] along [01-1], in 105.2 Å² and 352 atoms; the film is strained by +3.6% and −3.2% in the plane and −0.2% along its normal", "values": {"valence_offset_eV": 0.61, "conduction_offset_eV": 0.09, "work_of_separation_J_per_m2": 2.38, "shortest_distance_across_A": 2.21, "interface_dipole_eV": 2.51, "alignment": "between types I and II, as the two conduction edges are nearly level"}, "standard_errors": {}, "definitions": {"valence_offset_eV": "The film's valence edge less the substrate's.", "conduction_offset_eV": "The film's conduction edge less the substrate's.", "work_of_separation_J_per_m2": "The energy to part the interface into two relaxed slabs, with the film still strained.", "shortest_distance_across_A": "The shortest distance between an atom of the substrate and one of the film.", "interface_dipole_eV": "How far joining raises the film's levels against the substrate's, from where a common vacuum level puts them."}, "search": ["the learned potential PET-MAD, with D3's dispersion, relaxed 30 placings of 2 pairs of endings, and has a work of separation of 2.37 J/m² for this one", "La₂SiO₅ ends, before relaxing and in one cell of its face, in La₂O₂, O₂ at 0.4 Å, Si₂O₂ at 1.0 Å, O₄ at 2.6 Å", "Lu₂O₃ ends, before relaxing and in one cell of its face, in O₂, Lu₂ at 1.2 Å, Lu₂ at 1.6 Å, O₆ at 2.4 Å (the cut goes through a plane of O₈, and leaves it partly filled, with O₂)"], "other_endings": ["in the same DFT with Lu₂O₃ ending in O, Lu₂ at 1.2 Å, Lu₂ at 1.6 Å, O₇ at 2.4 Å (the cut goes through a plane of O₈, and leaves it partly filled, with O), which ranks 0.30 J/m² behind: valence offset +0.16 eV, conduction offset −0.36 eV, dipole +0.00 eV and work of separation 2.15 J/m², with a bare ionisation energy of 5.88 eV for Lu₂O₃ and Lu–O nearest across (its joined cell's furthest atom, of O, moved 3.23 Å; less sure, for states deep in a bare slab's gap and a rearranged joined cell)"], "bonding": "shortest distance across 2.21 Å (Lu–O, the film's atom first); contacts within 1.17 times their covalent radii and 0.7 Å of both atoms' shortest: Lu–O 10.5 per nm² at 2.21–2.93 Å, O–La 6.7 per nm² at 2.31–2.91 Å, Lu–Si 1.0 per nm² at 2.98 Å", "structure": {"cell_A": [[7.012, 7.502, 0.0], [-7.012, 7.502, 0.0], [0.0, 0.0, 60.48]], "symbols": "O O La La O O Si Si O O O O O O La La La La O O O O O O Si Si O O La La O O O O La La O O Si Si O O O O O O La La La La O O O O O O Si Si O O La La O O O O La La O O Si Si O O O O O O La La La La O O O O O O Si Si O O La La O O O O La La O O Si Si O O O O O O La La La La O O O O O O Si Si O O La La O O O O La La O O Si Si O O O O O O La La La La O O O O O O Si Si O O La La O O O O La La O O Si Si O O O O O O La La La La O O O O O O Si Si O O La La O O O O Lu Lu Lu Lu O O O O O O O O O O Lu Lu Lu Lu Lu Lu Lu Lu O O O O O O O O O O O O Lu Lu Lu Lu Lu Lu Lu Lu O O O O O O O O O O O O Lu Lu Lu Lu Lu Lu Lu Lu O O O O O O O O O O O O Lu Lu Lu Lu Lu Lu Lu Lu O O O O O O O O O O O O Lu Lu Lu Lu Lu Lu Lu Lu O O O O O O O O O O O O Lu Lu Lu Lu Lu Lu Lu Lu O O O O O O O O O O O O Lu Lu Lu Lu Lu Lu Lu Lu O O O O O O O O O O Lu Lu Lu Lu O O", "substrate_atoms": 192, "positions_from_the_learned_potential_A": [[-3.82, 9.56, 6.77], [-0.32, 9.19, 6.78], [3.08, 4.42, 6.74], [-0.43, 14.33, 6.74], [-1.63, 11.69, 6.73], [1.88, 7.06, 6.72], [-4.02, 8.07, 7.36], [-0.51, 10.67, 7.36], [0.81, 4.18, 7.39], [4.32, 7.07, 7.39], [-4.26, 8.32, 9.0], [-0.76, 10.43, 9.0], [3.13, 4.63, 9.0], [-0.37, 14.11, 8.99], [0.79, 4.69, 9.88], [4.3, 6.56, 9.88], [-2.99, 10.24, 10.13], [0.52, 1.01, 10.12], [1.76, 2.82, 11.01], [-1.75, 8.43, 11.01], [2.02, 6.49, 11.08], [-1.49, 12.26, 11.08], [-2.89, 10.72, 12.59], [-6.4, 8.03, 12.59], [1.83, 6.92, 12.64], [-1.68, 11.84, 12.64], [-0.41, 10.97, 13.22], [-3.92, 7.78, 13.22], [1.92, 2.6, 13.43], [-1.58, 8.66, 13.43], [1.59, 5.65, 13.59], [5.09, 5.61, 13.59], [0.29, 1.86, 15.22], [-3.22, 9.4, 15.22], [-0.05, 12.41, 15.38], [3.46, 6.35, 15.38], [2.29, 4.03, 15.6], [5.79, 7.22, 15.6], [0.05, 0.58, 16.18], [-3.46, 10.67, 16.18], [-2.25, 11.78, 16.23], [1.26, 6.97, 16.23], [-0.15, 8.5, 17.76], [-3.66, 10.26, 17.76], [0.12, 4.7, 17.81], [3.62, 6.55, 17.81], [-2.15, 12.19, 18.71], [1.36, 6.57, 18.71], [1.06, 2.82, 18.91], [-2.44, 8.44, 18.91], [-1.2, 10.3, 19.8], [-4.71, 8.45, 19.8], [6.07, 6.51, 19.86], [2.57, 4.74, 19.86], [1.16, 3.22, 21.38], [-2.35, 8.03, 21.38], [5.88, 6.92, 21.43], [2.37, 4.34, 21.43], [-3.38, 10.97, 22.01], [0.13, 0.28, 22.01], [-1.04, 10.1, 22.23], [-4.55, 8.66, 22.23], [-1.37, 13.15, 22.39], [2.13, 5.61, 22.39], [-2.68, 9.36, 24.02], [0.83, 1.89, 24.02], [4.0, 4.91, 24.18], [0.5, 6.35, 24.18], [-0.67, 11.53, 24.4], [2.83, 7.22, 24.4], [-2.91, 8.09, 24.97], [0.59, 3.17, 24.97], [1.8, 4.28, 25.03], [5.31, 6.97, 25.03], [-3.1, 8.51, 26.54], [0.41, 2.75, 26.54], [4.19, 4.68, 26.61], [0.66, 6.57, 26.61], [1.91, 4.69, 27.46], [5.41, 6.58, 27.53], [-1.93, 10.29, 27.73], [-5.44, 8.46, 27.7], [-4.14, 10.31, 28.69], [-0.64, 8.42, 28.69], [3.01, 6.57, 28.49], [-0.44, 12.16, 28.59], [-1.79, 10.73, 30.28], [-5.32, 8.02, 30.2], [3.04, 6.78, 30.1], [-0.45, 11.67, 30.14], [0.69, 3.45, 30.79], [-2.78, 7.71, 30.68], [-4.02, 10.31, 31.08], [-0.52, 8.55, 31.1], [2.84, 5.34, 30.83], [-0.4, 12.99, 31.06], [3.19, 9.56, 6.77], [-0.32, 1.68, 6.78], [-3.93, 4.42, 6.74], [-0.43, 6.83, 6.74], [-1.63, 4.18, 6.73], [-5.14, 7.06, 6.72], [3.0, 8.07, 7.36], [-0.51, 3.17, 7.36], [0.81, 11.68, 7.39], [-2.7, 7.07, 7.39], [2.75, 8.32, 9.0], [-0.76, 2.93, 9.0], [-3.88, 4.63, 9.0], [-0.37, 6.61, 8.99], [0.79, 12.2, 9.88], [-2.71, 6.56, 9.88], [4.02, 10.24, 10.13], [0.52, 8.51, 10.12], [1.76, 10.32, 11.01], [5.26, 8.43, 11.01], [-4.99, 6.49, 11.08], [-1.49, 4.76, 11.08], [-2.89, 3.22, 12.59], [0.61, 8.03, 12.59], [-5.18, 6.92, 12.64], [-1.68, 4.34, 12.64], [-0.41, 3.47, 13.22], [3.09, 7.78, 13.22], [1.92, 10.1, 13.43], [5.43, 8.66, 13.43], [1.59, 13.15, 13.59], [-1.92, 5.61, 13.59], [0.29, 9.36, 15.22], [3.79, 9.4, 15.22], [-0.05, 4.91, 15.38], [-3.55, 6.35, 15.38], [2.29, 11.53, 15.6], [-1.22, 7.22, 15.6], [0.05, 8.09, 16.18], [3.55, 10.67, 16.18], [-2.25, 4.28, 16.23], [-5.75, 6.97, 16.23], [-0.15, 0.99, 17.76], [3.36, 10.26, 17.76], [0.12, 12.2, 17.81], [-3.39, 6.55, 17.81], [-2.15, 4.69, 18.71], [-5.66, 6.57, 18.71], [1.06, 10.32, 18.91], [4.57, 8.44, 18.91], [-1.2, 2.8, 19.8], [2.3, 8.45, 19.8], [-0.94, 6.51, 19.86], [2.57, 12.25, 19.86], [1.16, 10.72, 21.38], [4.66, 8.03, 21.38], [-1.13, 6.92, 21.43], [2.37, 11.84, 21.43], [3.64, 10.97, 22.01], [0.13, 7.78, 22.01], [-1.04, 2.6, 22.23], [2.47, 8.66, 22.23], [-1.37, 5.65, 22.39], [-4.88, 5.61, 22.39], [4.34, 9.36, 24.02], [0.83, 9.4, 24.02], [-3.01, 4.91, 24.18], [0.5, 13.85, 24.18], [-0.67, 4.03, 24.4], [-4.18, 7.22, 24.4], [4.1, 8.09, 24.97], [0.59, 10.67, 24.97], [1.8, 11.78, 25.03], [-1.7, 6.97, 25.03], [3.9, 8.5, 26.54], [0.4, 10.25, 26.54], [-2.85, 4.72, 26.6], [0.64, 14.05, 26.62], [1.91, 12.18, 27.48], [-1.57, 6.55, 27.49], [-1.92, 2.8, 27.7], [1.59, 8.48, 27.8], [2.91, 10.31, 28.63], [-0.64, 1.0, 28.61], [-3.94, 6.58, 28.53], [-0.35, 4.64, 28.55], [-1.8, 3.33, 30.22], [1.84, 7.85, 30.43], [-4.09, 6.97, 30.1], [-0.51, 4.34, 30.15], [0.73, 10.6, 30.41], [4.49, 7.34, 30.5], [2.96, 10.35, 31.17], [-0.54, 1.21, 31.07], [-4.28, 5.57, 30.95], [-0.64, 5.79, 30.87], [-0.53, 2.19, 53.76], [3.03, 9.6, 53.76], [1.55, 9.23, 52.5], [0.89, 2.62, 52.47], [-2.33, 9.66, 52.18], [4.74, 9.66, 52.62], [-4.36, 9.21, 51.73], [4.68, 7.66, 51.51], [-2.24, 4.16, 51.51], [-0.24, 10.11, 51.77], [1.19, 4.38, 51.38], [1.24, 7.46, 51.42], [2.78, 9.7, 50.87], [-2.49, 11.34, 51.02], [-0.35, 2.13, 50.86], [-2.12, 7.98, 51.02], [-0.58, 4.18, 50.18], [3.0, 7.64, 50.2], [-0.6, 11.39, 50.04], [-3.98, 7.92, 50.01], [-0.26, 7.95, 50.04], [6.16, 7.76, 50.05], [2.68, 3.88, 50.01], [-3.73, 4.06, 50.06], [3.1, 5.72, 49.05], [1.34, 11.47, 49.02], [-0.67, 6.12, 49.05], [-5.92, 7.85, 49.01], [-0.84, 9.74, 48.76], [-3.75, 9.58, 48.75], [-2.21, 3.7, 48.67], [4.63, 8.12, 48.67], [-3.82, 6.04, 48.87], [1.4, 8.0, 48.52], [1.03, 3.83, 48.5], [-0.76, 13.27, 48.88], [1.21, 13.41, 47.88], [1.21, 5.92, 47.83], [4.53, 6.18, 47.51], [1.4, 1.92, 47.5], [-2.11, 5.64, 47.5], [1.03, 9.9, 47.51], [4.72, 9.66, 47.16], [-2.29, 9.66, 47.12], [2.75, 9.5, 46.32], [-2.46, 7.54, 46.43], [-2.13, 11.78, 46.43], [-0.32, 2.32, 46.31], [-0.22, 5.79, 46.26], [2.65, 6.03, 46.25], [1.18, 11.86, 46.24], [-5.76, 7.46, 46.24], [-4.14, 9.81, 45.87], [-2.45, 4.11, 45.96], [-0.44, 9.5, 45.88], [4.88, 7.71, 45.97], [-0.54, 11.53, 44.92], [-4.05, 7.78, 44.92], [-0.54, 4.03, 44.92], [2.97, 7.78, 44.92], [-0.34, 0.56, 44.88], [-0.74, 7.51, 44.96], [2.76, 11.26, 44.88], [3.17, 4.31, 44.97], [-3.95, 5.75, 43.97], [1.37, 3.96, 43.88], [-0.64, 13.57, 43.97], [1.06, 7.86, 43.88], [-0.86, 2.28, 43.59], [3.28, 9.54, 43.59], [-2.26, 11.21, 43.6], [-2.33, 8.11, 43.6], [3.18, 6.07, 43.53], [-5.64, 8.03, 43.42], [1.05, 11.29, 43.42], [-0.76, 5.75, 43.53], [1.21, 5.91, 42.67], [1.21, 13.41, 42.74], [-2.5, 6.18, 42.37], [1.43, 9.39, 42.37], [4.93, 5.64, 42.37], [1.0, 2.43, 42.37], [-2.29, 9.66, 42.07], [4.72, 9.66, 41.99], [-4.26, 9.5, 41.2], [4.56, 7.54, 41.32], [-2.13, 4.28, 41.32], [-0.32, 9.82, 41.2], [-0.22, 13.29, 41.14], [-4.36, 6.03, 41.14], [1.18, 4.36, 41.13], [1.25, 7.46, 41.13], [2.87, 9.81, 40.76], [-2.45, 11.61, 40.85], [-0.44, 2.0, 40.76], [-2.13, 7.71, 40.85], [-0.54, 4.03, 39.81], [2.97, 7.78, 39.81], [-0.54, 11.54, 39.81], [-4.04, 7.78, 39.81], [-0.34, 8.06, 39.77], [6.27, 7.51, 39.85], [2.76, 3.76, 39.77], [-3.84, 4.31, 39.85], [3.06, 5.75, 38.86], [1.37, 11.46, 38.77], [-0.64, 6.06, 38.86], [-5.96, 7.86, 38.77], [-0.86, 9.78, 38.48], [-3.73, 9.54, 38.48], [-2.26, 3.71, 38.49], [4.68, 8.11, 38.49], [-3.83, 6.07, 38.42], [1.37, 8.03, 38.31], [1.05, 3.79, 38.31], [-0.76, 13.25, 38.42], [1.21, 13.41, 37.5], [1.22, 5.91, 37.63], [4.51, 6.12, 37.24], [1.39, 1.88, 37.22], [-2.09, 5.7, 37.26], [1.03, 9.94, 37.22], [4.7, 9.65, 36.94], [-2.29, 9.66, 36.88], [2.76, 9.53, 35.87], [-2.48, 7.57, 36.12], [-2.11, 11.74, 36.11], [-0.37, 2.27, 35.92], [-0.22, 5.75, 36.04], [2.64, 6.08, 36.01], [1.1, 11.85, 35.97], [-5.72, 7.47, 35.97], [-4.17, 9.86, 35.67], [-2.46, 4.15, 35.84], [-0.4, 9.45, 35.66], [4.85, 7.67, 35.82], [-0.55, 11.32, 34.52], [-4.06, 7.97, 34.56], [-0.59, 4.08, 34.71], [3.04, 7.75, 34.6], [6.59, 7.92, 34.61], [-0.67, 7.53, 34.71], [2.82, 11.42, 34.63], [3.12, 4.28, 34.71], [-4.09, 5.96, 33.84], [1.3, 3.94, 33.6], [-0.56, 13.38, 33.85], [1.04, 7.83, 33.33], [-2.41, 11.31, 33.15], [-2.19, 8.02, 33.25], [3.06, 6.03, 33.4], [-5.88, 8.07, 33.0], [1.24, 11.22, 33.11], [-0.73, 5.75, 33.46], [1.17, 5.75, 32.45], [1.18, 13.35, 32.59], [-2.47, 5.92, 32.38], [4.83, 5.93, 32.36], [5.02, 8.13, 33.02], [-2.76, 3.75, 32.91]], "relaxed_positions_A": [[-3.82, 9.56, 6.77], [-0.32, 9.19, 6.78], [3.08, 4.42, 6.74], [-0.43, 14.33, 6.74], [-1.63, 11.69, 6.73], [1.88, 7.06, 6.72], [-4.02, 8.07, 7.36], [-0.51, 10.67, 7.36], [0.81, 4.18, 7.39], [4.32, 7.07, 7.39], [-4.26, 8.32, 9.0], [-0.76, 10.43, 9.0], [3.13, 4.63, 9.0], [-0.37, 14.11, 8.99], [0.79, 4.69, 9.88], [4.3, 6.56, 9.88], [-2.99, 10.24, 10.13], [0.52, 1.01, 10.12], [1.76, 2.82, 11.01], [-1.75, 8.43, 11.01], [2.02, 6.49, 11.08], [-1.49, 12.26, 11.08], [-2.89, 10.72, 12.59], [-6.4, 8.03, 12.59], [1.83, 6.92, 12.64], [-1.68, 11.84, 12.64], [-0.41, 10.97, 13.22], [-3.92, 7.78, 13.22], [1.92, 2.6, 13.43], [-1.58, 8.66, 13.43], [1.59, 5.65, 13.59], [5.09, 5.61, 13.59], [0.29, 1.86, 15.22], [-3.22, 9.4, 15.22], [-0.05, 12.41, 15.38], [3.46, 6.35, 15.38], [2.29, 4.03, 15.6], [5.79, 7.22, 15.6], [0.05, 0.58, 16.18], [-3.46, 10.67, 16.18], [-2.25, 11.78, 16.23], [1.26, 6.97, 16.23], [-0.15, 8.5, 17.76], [-3.66, 10.26, 17.76], [0.12, 4.7, 17.81], [3.62, 6.55, 17.81], [-2.15, 12.19, 18.71], [1.36, 6.57, 18.71], [1.06, 2.82, 18.91], [-2.44, 8.44, 18.91], [-1.2, 10.3, 19.8], [-4.71, 8.45, 19.8], [6.07, 6.51, 19.86], [2.57, 4.74, 19.86], [1.16, 3.22, 21.38], [-2.35, 8.03, 21.38], [5.88, 6.92, 21.43], [2.37, 4.34, 21.43], [-3.38, 10.97, 22.01], [0.13, 0.28, 22.01], [-1.04, 10.1, 22.23], [-4.55, 8.66, 22.23], [-1.37, 13.15, 22.39], [2.13, 5.61, 22.39], [-2.68, 9.36, 24.02], [0.83, 1.89, 24.02], [4.0, 4.91, 24.18], [0.5, 6.35, 24.18], [-0.67, 11.53, 24.4], [2.83, 7.22, 24.4], [-2.91, 8.09, 24.97], [0.59, 3.17, 24.97], [1.8, 4.28, 25.03], [5.31, 6.97, 25.03], [-3.1, 8.51, 26.55], [0.4, 2.75, 26.54], [4.19, 4.67, 26.63], [0.66, 6.58, 26.62], [1.9, 4.68, 27.46], [5.4, 6.58, 27.54], [-1.91, 10.3, 27.74], [-5.43, 8.46, 27.7], [-4.13, 10.32, 28.7], [-0.63, 8.41, 28.7], [2.99, 6.56, 28.51], [-0.43, 12.18, 28.62], [-1.79, 10.74, 30.31], [-5.3, 8.03, 30.21], [3.03, 6.76, 30.12], [-0.44, 11.68, 30.17], [0.69, 3.43, 30.81], [-2.76, 7.68, 30.69], [-4.02, 10.32, 31.1], [-0.52, 8.53, 31.07], [2.78, 5.34, 30.88], [-0.38, 12.99, 31.11], [3.19, 9.56, 6.77], [-0.32, 1.68, 6.78], [-3.93, 4.42, 6.74], [-0.43, 6.83, 6.74], [-1.63, 4.18, 6.73], [-5.14, 7.06, 6.72], [3.0, 8.07, 7.36], [-0.51, 3.17, 7.36], [0.81, 11.68, 7.39], [-2.7, 7.07, 7.39], [2.75, 8.32, 9.0], [-0.76, 2.93, 9.0], [-3.88, 4.63, 9.0], [-0.37, 6.61, 8.99], [0.79, 12.2, 9.88], [-2.71, 6.56, 9.88], [4.02, 10.24, 10.13], [0.52, 8.51, 10.12], [1.76, 10.32, 11.01], [5.26, 8.43, 11.01], [-4.99, 6.49, 11.08], [-1.49, 4.76, 11.08], [-2.89, 3.22, 12.59], [0.61, 8.03, 12.59], [-5.18, 6.92, 12.64], [-1.68, 4.34, 12.64], [-0.41, 3.47, 13.22], [3.09, 7.78, 13.22], [1.92, 10.1, 13.43], [5.43, 8.66, 13.43], [1.59, 13.15, 13.59], [-1.92, 5.61, 13.59], [0.29, 9.36, 15.22], [3.79, 9.4, 15.22], [-0.05, 4.91, 15.38], [-3.55, 6.35, 15.38], [2.29, 11.53, 15.6], [-1.22, 7.22, 15.6], [0.05, 8.09, 16.18], [3.55, 10.67, 16.18], [-2.25, 4.28, 16.23], [-5.75, 6.97, 16.23], [-0.15, 0.99, 17.76], [3.36, 10.26, 17.76], [0.12, 12.2, 17.81], [-3.39, 6.55, 17.81], [-2.15, 4.69, 18.71], [-5.66, 6.57, 18.71], [1.06, 10.32, 18.91], [4.57, 8.44, 18.91], [-1.2, 2.8, 19.8], [2.3, 8.45, 19.8], [-0.94, 6.51, 19.86], [2.57, 12.25, 19.86], [1.16, 10.72, 21.38], [4.66, 8.03, 21.38], [-1.13, 6.92, 21.43], [2.37, 11.84, 21.43], [3.64, 10.97, 22.01], [0.13, 7.78, 22.01], [-1.04, 2.6, 22.23], [2.47, 8.66, 22.23], [-1.37, 5.65, 22.39], [-4.88, 5.61, 22.39], [4.34, 9.36, 24.02], [0.83, 9.4, 24.02], [-3.01, 4.91, 24.18], [0.5, 13.85, 24.18], [-0.67, 4.03, 24.4], [-4.18, 7.22, 24.4], [4.1, 8.09, 24.97], [0.59, 10.67, 24.97], [1.8, 11.78, 25.03], [-1.7, 6.97, 25.03], [3.9, 8.5, 26.55], [0.4, 10.24, 26.55], [-2.84, 4.71, 26.61], [0.64, 14.06, 26.63], [1.9, 12.18, 27.48], [-1.57, 6.56, 27.49], [-1.91, 2.81, 27.71], [1.61, 8.48, 27.8], [2.9, 10.32, 28.62], [-0.64, 0.99, 28.6], [-3.94, 6.56, 28.54], [-0.35, 4.65, 28.58], [-1.8, 3.32, 30.24], [1.86, 7.86, 30.48], [-4.08, 6.96, 30.11], [-0.51, 4.34, 30.17], [0.73, 10.59, 30.44], [4.51, 7.27, 30.51], [2.96, 10.35, 31.19], [-0.52, 1.19, 31.06], [-4.29, 5.58, 30.99], [-0.62, 5.78, 30.93], [-0.54, 2.2, 53.71], [3.02, 9.61, 53.71], [1.54, 9.23, 52.46], [0.89, 2.63, 52.43], [-2.33, 9.67, 52.13], [4.73, 9.66, 52.57], [-4.37, 9.21, 51.69], [4.67, 7.66, 51.46], [-2.25, 4.17, 51.47], [-0.25, 10.11, 51.72], [1.18, 4.39, 51.34], [1.23, 7.46, 51.38], [2.77, 9.7, 50.83], [-2.5, 11.34, 50.98], [-0.36, 2.14, 50.82], [-2.12, 7.99, 50.98], [-0.59, 4.19, 50.14], [2.99, 7.64, 50.16], [-0.61, 11.4, 49.99], [-3.99, 7.92, 49.97], [-0.27, 7.95, 50.0], [6.15, 7.77, 50.01], [2.67, 3.88, 49.97], [-3.74, 4.06, 50.02], [3.09, 5.72, 49.01], [1.33, 11.48, 48.98], [-0.68, 6.12, 49.01], [-5.93, 7.85, 48.97], [-0.85, 9.74, 48.72], [-3.76, 9.59, 48.7], [-2.22, 3.7, 48.63], [4.62, 8.13, 48.63], [-3.83, 6.05, 48.83], [1.39, 8.0, 48.48], [1.02, 3.83, 48.46], [-0.77, 13.27, 48.84], [1.2, 13.41, 47.84], [1.2, 5.92, 47.79], [4.52, 6.18, 47.46], [1.39, 1.92, 47.46], [-2.12, 5.65, 47.46], [1.02, 9.9, 47.47], [4.71, 9.66, 47.12], [-2.3, 9.66, 47.08], [2.74, 9.5, 46.27], [-2.47, 7.54, 46.38], [-2.14, 11.78, 46.39], [-0.33, 2.33, 46.27], [-0.23, 5.79, 46.21], [2.64, 6.03, 46.21], [1.17, 11.87, 46.2], [-5.77, 7.46, 46.2], [-4.15, 9.82, 45.83], [-2.46, 4.12, 45.92], [-0.45, 9.51, 45.83], [4.87, 7.71, 45.92], [-0.55, 11.54, 44.88], [-4.06, 7.79, 44.88], [-0.55, 4.04, 44.88], [2.96, 7.79, 44.88], [-0.35, 0.57, 44.84], [-0.75, 7.51, 44.92], [2.76, 11.26, 44.84], [3.16, 4.31, 44.92], [-3.96, 5.76, 43.93], [1.36, 3.96, 43.84], [-0.65, 13.57, 43.93], [1.05, 7.87, 43.84], [-0.87, 2.28, 43.55], [3.27, 9.54, 43.55], [-2.27, 11.21, 43.56], [-2.34, 8.11, 43.56], [3.17, 6.08, 43.49], [-5.65, 8.04, 43.37], [1.04, 11.29, 43.37], [-0.77, 5.75, 43.49], [1.2, 5.91, 42.62], [1.2, 13.41, 42.7], [-2.51, 6.18, 42.32], [1.42, 9.4, 42.32], [4.92, 5.65, 42.32], [0.99, 2.43, 42.32], [-2.3, 9.66, 42.02], [4.71, 9.66, 41.95], [-4.27, 9.5, 41.16], [4.55, 7.54, 41.27], [-2.14, 4.28, 41.27], [-0.33, 9.83, 41.16], [-0.23, 13.29, 41.1], [-4.37, 6.03, 41.1], [1.17, 4.36, 41.09], [1.24, 7.46, 41.09], [2.86, 9.82, 40.72], [-2.46, 11.62, 40.81], [-0.45, 2.01, 40.72], [-2.14, 7.71, 40.81], [-0.55, 4.04, 39.77], [2.96, 7.79, 39.77], [-0.55, 11.54, 39.77], [-4.05, 7.79, 39.77], [-0.35, 8.07, 39.73], [6.26, 7.51, 39.81], [2.76, 3.76, 39.73], [-3.85, 4.31, 39.81], [3.06, 5.76, 38.82], [1.36, 11.46, 38.73], [-0.65, 6.07, 38.82], [-5.96, 7.87, 38.73], [-0.87, 9.79, 38.44], [-3.74, 9.54, 38.44], [-2.27, 3.71, 38.45], [4.68, 8.11, 38.45], [-3.84, 6.08, 38.38], [1.36, 8.04, 38.26], [1.04, 3.79, 38.26], [-0.77, 13.25, 38.38], [1.2, 13.41, 37.48], [1.21, 5.91, 37.62], [4.51, 6.14, 37.22], [1.4, 1.87, 37.19], [-2.1, 5.69, 37.24], [1.01, 9.95, 37.19], [4.7, 9.65, 36.89], [-2.3, 9.66, 36.85], [2.76, 9.54, 35.88], [-2.48, 7.58, 36.12], [-2.13, 11.75, 36.11], [-0.37, 2.26, 35.91], [-0.23, 5.78, 36.05], [2.63, 6.07, 36.02], [1.1, 11.85, 35.98], [-5.72, 7.48, 35.97], [-4.17, 9.85, 35.65], [-2.44, 4.14, 35.82], [-0.43, 9.47, 35.64], [4.83, 7.68, 35.78], [-0.54, 11.36, 34.54], [-4.07, 7.95, 34.57], [-0.57, 4.11, 34.74], [2.96, 7.71, 34.67], [6.6, 7.92, 34.61], [-0.71, 7.53, 34.72], [2.82, 11.43, 34.64], [3.15, 4.29, 34.71], [-4.09, 5.94, 33.87], [1.31, 4.0, 33.65], [-0.55, 13.4, 33.87], [1.04, 7.79, 33.42], [-2.38, 11.35, 33.18], [-2.23, 7.99, 33.28], [3.09, 6.06, 33.43], [-5.83, 8.03, 33.06], [1.23, 11.25, 33.17], [-0.75, 5.74, 33.49], [1.17, 5.77, 32.5], [1.19, 13.34, 32.62], [-2.48, 5.92, 32.41], [4.86, 5.95, 32.39], [5.16, 8.13, 32.96], [-2.81, 3.75, 32.92]], "largest_force_eV_per_A": 0.078}, "notes_on_the_results": {"known_limit": "Where our DFT code holds a lanthanide's 4f shell in the core, it uses pslibrary's PAW files with an added f projector. That projector was set by agreement with VASP, so a repeat in VASP isn't wholly independent. ", "warnings": ["Alone, the slab of Lu₂O₃ has states deep in its gap, as a face that isn't fully reconstructed does. Its bare levels, the dipole and the work may therefore be far from a real surface's, and so may the line-up where the crystals hardly bond.", "The joined cell has rearranged, moving an atom of O in Lu₂O₃ by 3.5 Å, and another search could end elsewhere."]}, "run_times": ["structure search with the learned potential PET-MAD and D3 (352 atoms): 1,172 s on 16 vCPUs (Intel Xeon).", "r²SCAN+rVV10 potentials and edges of a bulk crystal in our DFT code (32 atoms): 19 s on 16 vCPUs (Intel Xeon).", "HSE06 band edges of a bulk crystal in our DFT code (32 atoms): 12 s on 60 vCPUs (AMD EPYC).", "r²SCAN+rVV10 potentials and edges of a bulk crystal in our DFT code (40 atoms): 13 s on 16 vCPUs (AMD EPYC).", "HSE06 band edges of a bulk crystal in our DFT code (40 atoms): 102 s on 60 vCPUs (AMD EPYC).", "r²SCAN+rVV10 relaxation of a slab in our DFT code, 6 runs (160 to 352 atoms): 1,596 to 21,380 s each on 16 vCPUs (AMD EPYC, Intel Xeon).", "r²SCAN+rVV10 single point of a slab in our DFT code, 4 runs (160 to 352 atoms): 172 to 7,293 s each on 16 vCPUs (AMD EPYC, Intel Xeon).", "r²SCAN+rVV10 relaxation of a slab in our DFT code (192 atoms): 611 s on 16 vCPUs (Intel Xeon).", "r²SCAN+rVV10 single point of a slab in our DFT code (192 atoms): 112 s on 16 vCPUs (AMD EPYC)."]}